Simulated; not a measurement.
{"series": "Adsorption of ammonia and the methylamines on bare anatase TiO₂(101)", "what_changes": "the number of methyl groups", "about": "These values are gathered from the members' own records, and the series may have further members that aren't given here. A pair of members is compared in the methods that have both. The methods disagree on it if two put it in opposite orders, each by more than any stated margin, and it's otherwise too close to tell if one is within that margin. Signs are counted likewise. A percentage is null where the mean size is within the margin. Agreement between methods doesn't show that they're right.", "quantities": [{"quantity": "adsorption energy, in eV", "methods_and_checks": ["Plane-wave PAW DFT, with one adsorbate in a periodic slab's cell. A learned potential proposed the poses, r²SCAN+rVV10 relaxed the best, and the other functionals took its lowest structure, which they relaxed again on metals and left as it was elsewhere, so another form may be lower in them. Each value is for the lowest structure found in which the adsorbate stays whole, counted from the clean slab and the free adsorbate, and is negative for binding. A member that reacted in every start, or in effect in its lowest structure, is missing. Reactions weren't searched for and no barrier was calculated, so a member with no remark on a lower product may be only metastable too. Members can also differ in their cell, as each one's coverage shows, and unlike surfaces in their slab's thickness and in how fully they're ended."], "members": [{"member": "NH3", "note": "0.9 per nm²; N bonded to the surface's Ti at 2.27 Å", "r²SCAN+rVV10": -1.3, "rev-vdW-DF2": -1.16, "RPBE-D3": -1.13, "HSE06-D3": -1.27, "ωB97M-V": -1.28}, {"member": "MeNH2", "note": "0.9 per nm²; N bonded to the surface's Ti at 2.25 Å", "r²SCAN+rVV10": -1.47, "rev-vdW-DF2": -1.32, "RPBE-D3": -1.3, "HSE06-D3": -1.46, "ωB97M-V": -1.48}, {"member": "HNMe2", "note": "0.9 per nm²; N bonded to the surface's Ti at 2.29 Å", "r²SCAN+rVV10": -1.51, "rev-vdW-DF2": -1.35, "RPBE-D3": -1.36, "HSE06-D3": -1.51, "ωB97M-V": -1.54}], "agreement": {"margin": 0.05, "all methods": {"on_each_member's_sign": {"agree": 3, "disagree": 0}, "on_each_pair's_order": {"agree": 2, "disagree": 0, "too_close_to_tell": 1}}, "rev-vdW-DF2 against r²SCAN+rVV10": {"on_each_member's_sign": {"agree": 3, "disagree": 0}, "on_each_pair's_order": {"agree": 2, "disagree": 0, "too_close_to_tell": 1}, "mean_difference": 0.15, "mean_absolute_difference_as_percent_of_the_mean_size": 10.5, "mean_absolute_difference_in_changes_between_members_as_percent_of_their_mean_size": 9.5}, "RPBE-D3 against r²SCAN+rVV10": {"on_each_member's_sign": {"agree": 3, "disagree": 0}, "on_each_pair's_order": {"agree": 2, "disagree": 0, "too_close_to_tell": 1}, "mean_difference": 0.163, "mean_absolute_difference_as_percent_of_the_mean_size": 11.4, "mean_absolute_difference_in_changes_between_members_as_percent_of_their_mean_size": 9.5}, "HSE06-D3 against r²SCAN+rVV10": {"on_each_member's_sign": {"agree": 3, "disagree": 0}, "on_each_pair's_order": {"agree": 2, "disagree": 0, "too_close_to_tell": 1}, "mean_difference": 0.0133, "mean_absolute_difference_as_percent_of_the_mean_size": 0.9, "mean_absolute_difference_in_changes_between_members_as_percent_of_their_mean_size": 14.3}, "ωB97M-V against r²SCAN+rVV10": {"on_each_member's_sign": {"agree": 3, "disagree": 0}, "on_each_pair's_order": {"agree": 2, "disagree": 0, "too_close_to_tell": 1}, "mean_difference": -0.00667, "mean_absolute_difference_as_percent_of_the_mean_size": 1.4, "mean_absolute_difference_in_changes_between_members_as_percent_of_their_mean_size": 23.8}}}]}